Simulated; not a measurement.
{"formula": "CsGaO2", "space_group": "Cmce", "property": "band gap", "method": {"name": "HSE06, without phonons or spin–orbit coupling, but for the values that name the coupling", "program": "dft", "known_error": "In our tests on crystals other than halides to which it gave 4 to 6 eV, HSE06 missed 14 measured band gaps by 0.4 eV on average, nearly always too narrow, and 28 edges of absorption by as much, either way."}, "notes": ["HSE06's band edges were sought on its k-mesh, at points where the ground state's bands lie at or near their edges, and where its own levels pointed to a narrower gap. So a place that symmetry doesn't fix is usually taken from those bands, and is only rough.", "Coordinates of k are in the reciprocal axes of the conventional cell."], "structure": {"cell": {"a": 5.913, "b": 12.77, "c": 8.165}, "sites": [["Cs", "8f", 0, 0.1712, 0.0744], ["Ga", "8f", 0, 0.0483, 0.6434], ["O", "8e", 0.25, 0.4014, 0.25], ["O", "8f", 0, 0.0927, 0.4219]], "relaxed_in": "r²SCAN", "starting_structure": "a guess, made by putting other elements into another crystal's structure, and relaxing or resizing it with learned potentials"}, "values": {"band_gap_eV": 4.76, "gap_type": "indirect", "valence_top_at": "near k = (0.22, 1, 0)", "conduction_bottom_at": "Γ", "least_direct_gap_eV": 4.91, "least_direct_gap_at": "Γ", "band_gap_with_spin_orbit_eV": 4.76}, "ground_state": {"method": "r²SCAN", "program": "dft", "energy_above_hull_meV_per_atom": 0, "band_gap_eV": 3.76, "magnetic_order": "none"}, "notes_on_the_results": {"notes": ["Spin–orbit coupling doesn't change the gap in r²SCAN on this structure, and so is taken not to change HSE06's."]}, "run_times": {"this_property": ["HSE06 single point with band energies (16 atoms, 32 k-points, bands at 1 k-point): 24 s on 16 vCPUs (Intel Xeon).", "r²SCAN+SOC single point with band energies (16 atoms, 45 k-points, with a search for the band edges over many further k-points): 34 s on 16 vCPUs (Intel Xeon).", "Together these used 15 vCPU-minutes.", "Of these, the runs added for a study of the band edges with spin–orbit coupling (methods run: r²SCAN+SOC) used 9.1 vCPU-minutes.", "A calculation may also rest on runs that weren't added for it."]}}